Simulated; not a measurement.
{"material": "P6₃/mmc Hf(10-10) on C2/c LiTa₃O₈(010)", "family": "metals on semiconductors and insulators", "design": {"substrate": "LiTa3O8", "film": "Hf", "fit": 1}, "method": "One abrupt interface between two stoichiometric slabs in vacuum, at 0 K, with the film strained to the substrate. Indices are on the axes of each space group's standard setting. Each crystal was relaxed beforehand in r²SCAN+rVV10 in VASP. The learned potential PET-MAD ranked its faces and endings, and with D3 chose the arrangement, and but for magnetic metals and some other magnets set the film's thinning and inner displacements and each slab's far face, which DFT holds as they are. r²SCAN+rVV10 in our DFT code (PAW, 480 eV, dipole correction) relaxed up to 6 Å on each side of the interface, and the same atoms of each slab alone, for up to three pairs of endings. The values are those of the pair with the highest work of separation less the cost of its two cuts, which is the potential's less what the bare slabs gain in DFT. Band edges are those of the unstrained bulk crystals in HSE06, plus any spin–orbit shift from r²SCAN in VASP, lined up by the atoms' potentials in each slab's middle, and followed to the interface along any field there.", "check_against_measurements": {"summary": "The barriers were compared with published measurements on 249 pairs, whatever face was measured and with a pair's two barriers related by its measured gap, and were 0.45 eV off for electrons and 0.53 for holes (root mean square), with the largest misses on wide gaps. Their differences between two substrates under one metal beat predicting none, though for electrons only narrowly without the gaps of over 5 eV, but those between two metals on one substrate didn't: they were 0.44 eV off against 0.38, though 70% of those measured at 0.2 eV or more had the right sign. The works were compared with those of 62 pairs, mostly from liquid drops on ceramics or glass and then raised by 28% (the median by which the solid metals' calculated surface energies exceed their liquids' measured surface tensions), and were 0.76 J/m² too high on average, most of all on nitrides, SiC and diamond, and their differences were worse than predicting none (1.04 against 0.54 J/m²). The dipole is unchecked. Where two metals' barriers were calculated to differ by 0.65 eV or more, the measured difference was typically a third of that, so a ranking of metals is the calculation's, and may not hold in real contacts. The 25 electron barriers that were calculated at 0.6 eV or less, with 1.5 eV or more for holes, were 0.5 eV too low on average. About a fifth of the library was added after this comparison: most of its magnets, ordered alloys and semimetals, every crystal of over 24 atoms, and those with Pr, Nd or a noble gas. Eleven electron barriers with those metals, seven of them Cr's, were then 0.77 eV off, or 0.43 without Cr on BN, which was 2.2 eV too low. Three more were stopped unfinished.", "properties": {"electron barrier": {"bar": "missed, with an error in a change of substrate of 0.63 eV, against a bar of 0.40 and 1.31 for predicting no change", "least_change_taken_as_resolved": "0.65 eV"}, "hole barrier": {"bar": "missed, with an error in a change of substrate of 0.80 eV, against a bar of 0.40 and 1.71 for predicting no change", "least_change_taken_as_resolved": "0.8 eV"}}, "failed": {"a barrier's change between two metals on one substrate": "an error of 0.44 eV, against a bar of 0.40 and 0.38 for predicting no change", "work of separation": "an error in a change of 1.04 J/m², against a bar of 0.45 and 0.54 for predicting no change"}}, "known_limit": "Against measurements of liquid metals on crystals with a gap, this method's works of separation did worse than predicting no change. They are those of ideal, clean faces, and can be many times the measured ones, above all on diamond, SiC and nitrides.", "warnings": ["Nothing tests how far the two crystals would react in time, or whether this interface could be grown. Other faces, endings or oxygen contents can give very different values."], "caution": "Some of these results are doubtful; see the notes after them.", "substrate": {"formula": "LiTa3O8", "space_group": "C2/c", "lattice_lengths_A": [9.385, 11.5, 5.027], "face": "(010)", "cells_in_the_ending": 1, "outer_planes_before_relaxing": "O₄, LiTa at 0.4 Å, Ta₂O₂ at 1.4 Å, O₂ at 1.7 Å", "on_the_relaxed_bare_face": "each element's outermost atom lies at a depth of 0.0 Å for O, 0.4 Å for Li and 0.9 Å for Ta", "hse06_gap_eV": 4.91, "r2scan_rvv10_gap_without_spin_orbit_coupling_eV": 3.9, "spin_orbit_coupling_included": true, "bare_ionisation_energy_eV": 8.93, "bare_electron_affinity_eV": 4.03}, "film": {"formula": "Hf", "space_group": "P6_3/mmc", "lattice_lengths_A": [3.183, 3.183, 5.022], "face": "(10-10)", "cells_in_the_ending": 1, "outer_planes_before_relaxing": "Hf, Hf at 0.9 Å, Hf at 2.8 Å", "note": "The lattice lengths are the unstrained crystal's, and the bare levels the strained film's.", "bare_work_function_eV": 3.89}, "fit": "3 cells of Hf(10-10) on 1 of LiTa₃O₈(010), with [0001] along [001], in 47.2 Å² and 126 atoms; the film is strained by +0.3% and −1.9% in the plane and +0.8% along its normal", "values": {"electron_barrier_eV": 0.26, "hole_barrier_eV": 4.65, "work_of_separation_J_per_m2": 2.9, "shortest_distance_across_A": 2.11, "interface_dipole_eV": -0.39}, "standard_errors": {"electron_barrier_eV": 0.2, "hole_barrier_eV": 0.2, "interface_dipole_eV": 0.2}, "definitions": {"electron_barrier_eV": "The substrate's conduction edge less the Fermi level.", "hole_barrier_eV": "The Fermi level less the substrate's valence edge.", "work_of_separation_J_per_m2": "The energy to part the interface into two relaxed slabs, with the film still strained.", "shortest_distance_across_A": "The shortest distance between an atom of the substrate and one of the film.", "interface_dipole_eV": "How far joining raises the film's levels against the substrate's, from where a common vacuum level puts them.", "standard_errors": "Rough allowances for tied endings, a field in a slab, charge in r²SCAN's bands or a semimetal's gap on the k-mesh. They aren't statistical, and leave out the method's own error."}, "search": ["the learned potential PET-MAD, with D3's dispersion, relaxed 32 placings, and has a work of separation of 2.97 J/m² for this one", "LiTa₃O₈ ends, before relaxing and in one cell of its face, in O₄, LiTa at 0.4 Å, Ta₂O₂ at 1.4 Å, O₂ at 1.7 Å", "Hf ends, before relaxing and in one cell of its face, in Hf, Hf at 0.9 Å, Hf at 2.8 Å"], "other_endings": [], "bonding": "shortest distance across 2.11 Å (Hf–O, the film's atom first); contacts within 1.17 times their covalent radii and 0.7 Å of both atoms' shortest: Hf–O 12.7 per nm² at 2.11–2.48 Å, Hf–Ta 2.1 per nm² at 2.92 Å", "structure": {"cell_A": [[5.027, 0.0, 0.0], [-0.126, 9.384, 0.0], [0.0, 0.0, 50.4]], "symbols": "O O O O Ta Li Ta Ta O O O O O O O O Ta Ta Li Ta O O O O O O O O Ta Li Ta Ta O O O O O O O O Ta Ta Li Ta O O O O O O O O Ta Li Ta Ta O O O O O O O O Ta Ta Li Ta O O O O O O O O Ta Li Ta Ta O O O O O O O O Ta Ta Li Ta O O O O Hf Hf Hf Hf Hf Hf Hf Hf Hf Hf Hf Hf Hf Hf Hf Hf Hf Hf Hf Hf Hf Hf Hf Hf Hf Hf Hf Hf Hf Hf", "substrate_atoms": 96, "positions_from_the_learned_potential_A": [[0.41, 5.91, 7.42], [1.97, 3.48, 7.43], [2.35, 8.29, 7.51], [0.04, 1.09, 7.52], [3.64, 9.38, 8.3], [3.71, 4.69, 7.86], [1.27, 6.87, 8.6], [1.11, 2.51, 8.61], [4.74, 8.11, 9.1], [2.67, 1.28, 9.1], [2.91, 6.03, 9.09], [4.5, 3.36, 9.09], [1.99, 3.36, 10.25], [0.4, 6.02, 10.24], [0.17, 1.16, 10.36], [2.22, 8.23, 10.35], [3.63, 2.51, 10.69], [3.79, 6.87, 10.68], [1.2, 4.69, 11.49], [1.13, 9.38, 11.56], [2.81, 1.16, 11.79], [4.6, 8.22, 11.79], [4.47, 3.63, 11.92], [2.95, 5.76, 11.92], [0.49, 1.09, 13.13], [1.89, 8.29, 13.13], [2.08, 3.6, 13.34], [0.3, 5.79, 13.34], [3.71, 4.69, 13.45], [3.77, 0.0, 13.58], [1.21, 2.25, 14.4], [1.18, 7.13, 14.4], [4.57, 3.44, 14.69], [2.84, 5.94, 14.69], [2.83, 1.35, 14.82], [4.58, 8.03, 14.82], [2.07, 8.03, 15.97], [0.32, 1.35, 15.97], [0.33, 5.94, 16.11], [2.06, 3.44, 16.11], [3.69, 7.13, 16.39], [3.72, 2.25, 16.39], [1.26, 0.0, 17.22], [1.19, 4.69, 17.35], [2.82, 5.79, 17.46], [4.6, 3.6, 17.46], [4.41, 8.29, 17.67], [3.01, 1.09, 17.67], [0.43, 5.79, 18.88], [1.96, 3.6, 18.88], [2.02, 8.29, 19.09], [0.37, 1.1, 19.09], [3.77, 0.0, 19.2], [3.71, 4.69, 19.32], [1.15, 6.95, 20.15], [1.24, 2.44, 20.15], [4.51, 8.14, 20.44], [2.91, 1.25, 20.44], [2.77, 6.04, 20.57], [4.65, 3.34, 20.57], [2.13, 3.34, 21.72], [0.25, 6.04, 21.72], [0.39, 1.25, 21.86], [1.99, 8.14, 21.86], [3.75, 2.44, 22.14], [3.66, 6.95, 22.14], [1.19, 4.69, 22.97], [1.26, 0.0, 23.1], [2.88, 1.1, 23.21], [4.53, 8.29, 23.21], [4.47, 3.6, 23.42], [2.94, 5.79, 23.42], [0.47, 1.1, 24.64], [1.92, 8.28, 24.63], [2.08, 3.6, 24.93], [0.31, 5.78, 24.92], [3.7, 4.69, 24.89], [3.77, 0.0, 24.9], [1.15, 2.24, 25.92], [1.24, 7.13, 25.9], [4.53, 3.4, 26.2], [2.89, 5.99, 26.19], [2.77, 1.29, 26.34], [4.64, 8.1, 26.31], [2.08, 8.11, 27.47], [0.3, 1.29, 27.49], [0.4, 6.04, 27.79], [2.0, 3.37, 27.8], [3.73, 7.21, 27.77], [3.68, 2.22, 27.8], [1.03, 9.31, 28.57], [1.21, 4.72, 28.99], [2.88, 5.82, 28.84], [4.56, 3.61, 28.84], [4.31, 8.11, 29.35], [3.17, 1.39, 29.45], [1.27, 1.56, 42.98], [3.68, 9.38, 42.05], [1.29, 0.0, 40.29], [3.7, 7.82, 39.29], [1.27, 1.57, 37.5], [3.81, 0.0, 36.53], [1.29, 0.01, 34.72], [3.75, 7.8, 33.64], [1.2, 1.57, 32.01], [3.81, 0.01, 30.89], [1.23, 4.69, 42.98], [3.77, 3.13, 42.05], [1.25, 3.13, 40.29], [3.78, 1.57, 39.29], [1.23, 4.7, 37.5], [3.76, 3.13, 36.53], [1.23, 3.12, 34.75], [3.74, 1.59, 33.63], [1.23, 4.7, 31.94], [3.93, 3.17, 30.81], [1.19, 7.82, 42.98], [3.72, 6.25, 42.05], [1.21, 6.26, 40.29], [3.74, 4.7, 39.29], [1.19, 7.82, 37.5], [3.72, 6.26, 36.53], [1.23, 6.28, 34.76], [3.74, 4.7, 33.71], [1.26, 7.82, 32.03], [3.54, 6.23, 30.81]], "relaxed_positions_A": [[0.41, 5.91, 7.42], [1.97, 3.48, 7.43], [2.35, 8.29, 7.51], [0.04, 1.09, 7.52], [3.64, 9.38, 8.3], [3.71, 4.69, 7.86], [1.27, 6.87, 8.6], [1.11, 2.51, 8.61], [4.74, 8.11, 9.1], [2.67, 1.28, 9.1], [2.91, 6.03, 9.09], [4.5, 3.36, 9.09], [1.99, 3.36, 10.25], [0.4, 6.02, 10.24], [0.17, 1.16, 10.36], [2.22, 8.23, 10.35], [3.63, 2.51, 10.69], [3.79, 6.87, 10.68], [1.2, 4.69, 11.49], [1.13, 9.38, 11.56], [2.81, 1.16, 11.79], [4.6, 8.22, 11.79], [4.47, 3.63, 11.92], [2.95, 5.76, 11.92], [0.49, 1.09, 13.13], [1.89, 8.29, 13.13], [2.08, 3.6, 13.34], [0.3, 5.79, 13.34], [3.71, 4.69, 13.45], [3.77, 0.0, 13.58], [1.21, 2.25, 14.4], [1.18, 7.13, 14.4], [4.57, 3.44, 14.69], [2.84, 5.94, 14.69], [2.83, 1.35, 14.82], [4.58, 8.03, 14.82], [2.07, 8.03, 15.97], [0.32, 1.35, 15.97], [0.33, 5.94, 16.11], [2.06, 3.44, 16.11], [3.69, 7.13, 16.39], [3.72, 2.25, 16.39], [1.26, 0.0, 17.22], [1.19, 4.69, 17.35], [2.82, 5.79, 17.46], [4.6, 3.6, 17.46], [4.41, 8.29, 17.67], [3.01, 1.09, 17.67], [0.43, 5.79, 18.88], [1.96, 3.6, 18.88], [2.02, 8.29, 19.09], [0.37, 1.1, 19.09], [3.77, 0.0, 19.2], [3.71, 4.69, 19.32], [1.15, 6.95, 20.15], [1.24, 2.44, 20.15], [4.51, 8.14, 20.44], [2.91, 1.25, 20.44], [2.77, 6.04, 20.57], [4.65, 3.34, 20.57], [2.13, 3.34, 21.72], [0.25, 6.04, 21.72], [0.39, 1.25, 21.86], [1.99, 8.14, 21.86], [3.75, 2.44, 22.14], [3.66, 6.95, 22.14], [1.19, 4.69, 22.97], [1.26, 0.0, 23.1], [2.88, 1.1, 23.21], [4.53, 8.29, 23.21], [4.47, 3.6, 23.42], [2.94, 5.79, 23.42], [0.49, 1.11, 24.63], [1.9, 8.28, 24.62], [2.08, 3.6, 24.91], [0.31, 5.78, 24.9], [3.71, 4.69, 24.93], [3.77, 0.0, 24.98], [1.18, 2.25, 25.93], [1.21, 7.13, 25.92], [4.55, 3.42, 26.19], [2.87, 5.97, 26.19], [2.8, 1.3, 26.32], [4.62, 8.09, 26.3], [2.08, 8.11, 27.47], [0.31, 1.29, 27.48], [0.39, 6.04, 27.76], [2.0, 3.36, 27.76], [3.73, 7.2, 27.81], [3.69, 2.22, 27.82], [1.05, 9.32, 28.6], [1.2, 4.71, 29.01], [2.89, 5.8, 28.86], [4.53, 3.62, 28.86], [4.23, 8.12, 29.36], [3.24, 1.33, 29.42], [1.26, 1.56, 42.97], [3.67, 9.38, 42.05], [1.28, 0.0, 40.29], [3.68, 7.82, 39.29], [1.26, 1.57, 37.49], [3.79, 0.0, 36.52], [1.28, 0.0, 34.73], [3.71, 7.8, 33.68], [1.23, 1.58, 32.07], [3.79, 0.0, 30.97], [1.22, 4.69, 42.97], [3.75, 3.13, 42.05], [1.24, 3.13, 40.29], [3.77, 1.57, 39.29], [1.21, 4.7, 37.49], [3.75, 3.13, 36.52], [1.23, 3.11, 34.75], [3.75, 1.59, 33.68], [1.22, 4.69, 31.93], [3.91, 3.15, 30.82], [1.17, 7.82, 42.97], [3.71, 6.26, 42.05], [1.19, 6.26, 40.29], [3.72, 4.7, 39.29], [1.17, 7.82, 37.49], [3.71, 6.26, 36.52], [1.19, 6.28, 34.75], [3.73, 4.7, 33.71], [1.19, 7.81, 32.06], [3.54, 6.24, 30.82]], "largest_force_eV_per_A": 0.061}, "notes_on_the_results": {"warnings": ["The Fermi level has reached r²SCAN's own conduction band, whose carriers hold it back, so the barriers are less sure. The edges are read just behind the relaxed atoms.", "The crystals have begun to react or mix, and the values include that. These atoms have lost at least half of their shortest bonds to their own crystal, and are bonded to the other: 1 O of LiTa₃O₈ (from Li to Hf)."]}, "run_times": ["structure search with the learned potential PET-MAD and D3 (126 atoms): 192 s on 16 vCPUs (Intel Xeon).", "r²SCAN+rVV10 potentials and edges of a bulk crystal in our DFT code (24 atoms): 10 s on 16 vCPUs (AMD EPYC).", "HSE06 band edges of a bulk crystal in our DFT code (24 atoms): 12 s on 60 vCPUs (AMD EPYC).", "r²SCAN+rVV10 relaxation of a slab in our DFT code, 3 runs (30 to 126 atoms): 42 to 542 s each on 16 vCPUs (AMD EPYC).", "r²SCAN+rVV10 single point of a slab in our DFT code, 3 runs (30 to 126 atoms): 62 to 529 s each on 16 vCPUs (AMD EPYC)."]}